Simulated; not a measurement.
{"property": "energy of slip along a plane", "host": "GaAs", "host_structure": "zinc-blende", "slip": "slip by 1/2[1 -1 0] on (1 1 0)", "series": ["The slip by 1/2[1 -1 0] on (1 1 0) in zinc-blende crystals", "Slip in zinc-blende GaAs"], "definition": "It's the generalised stacking-fault energy: the excess over the perfect crystal, for each unit of area, as the crystal above a plane slips on that below. Its highest value is the unstable fault energy, and isn't a dislocation's Peierls barrier. On the straight path the atoms and the cell relax only along the normal. Its second half mirrors its first. On the free path they also relax sideways, at right angles to the vector. No atom relaxes along the vector, and the plane keeps its smallest cell, so a lower route may exist.", "method": "r²SCAN, with plane waves and PAW, in a leaning periodic cell of 22 atoms with no vacuum, and one slip plane in its 22 Å. The learned potential PET-MAD mapped 165 shifts, up to 1.4 Å to either side of the straight path. Its lowest route gave the free path's starts. The plane waves faded out smoothly about a cutoff of 390 eV, with Gaussian smearing of 0.05 eV, and energies are taken to zero width. It was relaxed on 7×5×2 (generalised) k-points, and its energy is on 12×8×4 (generalised). The DFT code's search for lower electronic states ran on each final structure, and included magnetic ones. HSE06, PBEsol and LDA repeated the highest points as single points on r²SCAN's structures, at 300, 300 and 300 eV. The structures were scaled by 0.999 for PBEsol and 0.989 for LDA, which brings the pure host to that functional's own volume. HSE06 took the coarser mesh, and its energies add r²SCAN's change from that to the finer one. There is no spin–orbit coupling, and no vibration or temperature. Neighbours are listed out to 2.99 Å, or to 1.22 times the nearest one's distance if that is more.", "known_errors": "The energy of slip hasn't been checked against measurements. Cells half as long again moved six curves' tops by 0.3% on average. A search on a wider grid, with about four times the points, found no lower unbroken path for any of 20 curves drawn at random.", "geometry_r2SCAN": {"vector_in_the_printed_cells_ang": [4.008, 0.0, 0.0], "its_length_ang": 4.008, "gap_between_the_atomic_planes_ang": 2.004}, "straight_path": {"highest_energy_mJ_per_m2": {"r2SCAN": 1612, "HSE06": 1607, "PBEsol": 1422, "LDA": 1499}, "agreement": "The methods agree on the sign. They span 190, or 12% of their mean size.", "its_share_of_the_vector": 0.5, "steepest_slope_r2SCAN_GPa": 13.56, "curve_r2SCAN": {"share_of_the_vector": [0.071, 0.143, 0.214, 0.286, 0.357, 0.429, 0.5], "energy_mJ_per_m2": [46.7, 188, 426, 754, 1136, 1477, 1612], "restoring_stress_GPa": [3.27, 6.62, 9.96, 12.73, 13.42, 9.3, 0.0], "expansion_along_the_normal_ang": [-0.01, -0.04, -0.07, -0.11, -0.12, -0.04, 0.13], "gap_on_the_mesh_eV": [1.04, 1.02, 0.96, 0.84, 0.43, 0.13, 0.22], "shortest_distance_across_the_plane_ang": ["Ga–As 2.46", "As–Ga 2.48", "As–Ga 2.53", "Ga–As 2.60", "Ga–As 2.74", "Ga–As 2.98", "As–Ga 3.27"]}, "at_the_highest_point_r2SCAN": {"on_the_coarser_mesh_mJ_per_m2": 1613, "nearest_inequivalent_atoms": [{"element": "Ga", "height_ang": -1.34, "neighbours_ang": "1 As at 2.374, 2 As at 2.469", "bader_charge_e": 0.74}, {"element": "As", "height_ang": -1.08, "neighbours_ang": "2 Ga at 2.469, 1 Ga at 2.487", "bader_charge_e": -0.72}, {"element": "As", "height_ang": 0.81, "neighbours_ang": "2 Ga at 2.469, 1 Ga at 2.487", "bader_charge_e": -0.72}, {"element": "Ga", "height_ang": 1.08, "neighbours_ang": "1 As at 2.374, 2 As at 2.469", "bader_charge_e": 0.74}, {"element": "Ga", "height_ang": 2.86, "neighbours_ang": "2 As at 2.458, 1 As at 2.487, 1 As at 2.498", "bader_charge_e": 0.72}, {"element": "As", "height_ang": 2.98, "neighbours_ang": "1 Ga at 2.374, 1 Ga at 2.447, 2 Ga at 2.458", "bader_charge_e": -0.74}], "cell_ang": [[4.008, 0.0, 0.0], [0.0, 5.668, 0.0], [0.0, -2.834, 22.173]], "atoms_ang": ["Ga 2.004 2.834 0.924", "As 0.000 4.251 0.937", "Ga 0.000 0.000 2.954", "As 2.004 1.417 2.923", "Ga 2.004 2.834 4.902", "As 0.000 4.251 4.966", "Ga 0.000 0.000 7.023", "As 2.004 1.417 6.897", "Ga 2.004 2.834 8.802", "As 0.000 4.251 9.067", "Ga 2.004 0.000 11.226", "As 0.000 1.417 10.961", "Ga 0.000 2.834 13.005", "As 2.004 -1.417 13.131", "Ga 2.004 0.000 15.126", "As 0.000 1.417 15.062", "Ga 0.000 2.834 17.073", "As 2.004 -1.417 17.105", "Ga 2.004 0.000 19.104", "As 0.000 1.417 19.091", "Ga 0.000 2.834 21.100", "As 2.004 -1.417 21.100"]}}, "free_path": {"highest_energy_mJ_per_m2": {"r2SCAN": 1339, "HSE06": 1312, "PBEsol": 1291, "LDA": 1412}, "agreement": "The methods agree on the sign. They span 121, or 9% of their mean size.", "its_share_of_the_vector": 0.5, "curve_r2SCAN": {"share_of_the_vector": [0.071, 0.143, 0.214, 0.286, 0.357, 0.429, 0.5, 0.571, 0.643, 0.714, 0.786, 0.857, 0.929], "energy_mJ_per_m2": [46.6, 186, 416, 727, 1090, 1327, 1339, 1327, 1090, 727, 416, 186, 46.6], "restoring_stress_GPa": [3.26, 6.49, 9.55, 12.01, 12.93, 1.02, 0.0, -1.02, -12.93, -12.01, -9.55, -6.49, -3.26], "expansion_along_the_normal_ang": [-0.01, -0.03, -0.05, -0.09, -0.12, 0.83, 0.99, 0.83, -0.12, -0.09, -0.05, -0.03, -0.01], "move_to_the_side_ang": [0.0, 0.0, 0.0, 0.0, 0.0, 0.01, 0.01, 0.01, 0.0, 0.0, 0.0, 0.0, 0.0], "gap_on_the_mesh_eV": [1.1, 1.09, 1.03, 0.88, 0.42, 0.87, 0.87, 0.87, 0.42, 0.88, 1.03, 1.09, 1.1], "shortest_distance_across_the_plane_ang": ["Ga–As 2.46", "Ga–As 2.48", "Ga–As 2.51", "Ga–As 2.57", "Ga–As 2.67", "As–As 3.73", "As–As 3.82", "As–As 3.73", "Ga–As 2.67", "Ga–As 2.57", "Ga–As 2.51", "Ga–As 2.48", "Ga–As 2.46"]}, "at_the_highest_point_r2SCAN": {"on_the_coarser_mesh_mJ_per_m2": 1340, "nearest_inequivalent_atoms": [{"element": "Ga", "height_ang": -2.23, "neighbours_ang": "1 As at 2.415, 2 As at 2.424", "bader_charge_e": 0.69}, {"element": "As", "height_ang": -1.6, "neighbours_ang": "2 Ga at 2.424, 1 Ga at 2.468", "bader_charge_e": -0.64}, {"element": "As", "height_ang": 0.97, "neighbours_ang": "2 Ga at 2.423, 1 Ga at 2.468", "bader_charge_e": -0.64}, {"element": "Ga", "height_ang": 1.6, "neighbours_ang": "1 As at 2.415, 2 As at 2.423", "bader_charge_e": 0.69}, {"element": "Ga", "height_ang": 3.1, "neighbours_ang": "2 As at 2.457, 1 As at 2.468, 1 As at 2.481", "bader_charge_e": 0.73}, {"element": "As", "height_ang": 3.21, "neighbours_ang": "1 Ga at 2.415, 2 Ga at 2.457, 1 Ga at 2.473", "bader_charge_e": -0.76}], "cell_ang": [[4.008, 0.0, 0.0], [0.0, 5.668, 0.0], [0.0, -2.828, 23.035]], "atoms_ang": ["Ga 2.004 2.790 0.458", "As 0.000 4.207 0.466", "Ga 0.000 -0.050 2.478", "As 2.004 1.368 2.456", "Ga 2.004 2.793 4.447", "As 0.000 4.216 4.493", "Ga 0.000 -0.075 6.557", "As 2.004 1.343 6.451", "Ga 2.004 3.141 8.062", "As 0.000 4.351 8.690", "Ga 2.004 0.315 11.890", "As 0.000 1.524 11.262", "Ga 0.000 2.765 13.395", "As 2.004 -1.484 13.501", "Ga 2.004 -0.035 15.505", "As 0.000 1.389 15.459", "Ga 0.000 2.791 17.474", "As 2.004 -1.460 17.495", "Ga 2.004 -0.037 19.494", "As 0.000 1.379 19.486", "Ga 0.000 2.793 21.494", "As 2.004 -1.458 21.493"]}}, "perfect_crystal_r2SCAN": {"space_group": "F-43m (216)", "unstrained_cell_to_which_the_indices_refer": {"a_ang": 5.668, "b_ang": 5.668, "c_ang": 5.668, "alpha": 90.0, "beta": 90.0, "gamma": 90.0}, "bulk_modulus_at_fixed_shape_and_sites_GPa": 72, "unstrained_gap_eV": 0.96, "atoms": [{"element": "Ga", "neighbours_ang": "4 As at 2.454", "bader_charge_e": 0.77}, {"element": "As", "neighbours_ang": "4 Ga at 2.454", "bader_charge_e": -0.77}]}, "run_times": ["r²SCAN relaxation of the perfect crystal, in the DFT code (2 atoms): 9 s on 8 vCPUs (AMD EPYC).", "a search of paths of slip on the learned potential PET-MAD (12 atoms): 24 s on 16 vCPUs (AMD EPYC).", "r²SCAN single points of the perfect crystal, in the DFT code (22 atoms): 351 s on 8 vCPUs (AMD EPYC 9755).", "r²SCAN relaxations and single points along a slip, in the DFT code, 3 runs (22 atoms): 396 to 4,654 s each on 16 vCPUs (Intel Xeon 6975P-C).", "HSE06 single points on r²SCAN's structures, in the DFT code (22 atoms): 608 s on 16 vCPUs (Intel Xeon 6975P-C).", "PBEsol search for the perfect crystal's volume, in the DFT code (2 atoms): 3 s on 8 vCPUs (AMD EPYC).", "PBEsol single points on r²SCAN's structures, in the DFT code (22 atoms): 254 s on 16 vCPUs (AMD EPYC 9755).", "LDA search for the perfect crystal's volume, in the DFT code (2 atoms): 4 s on 8 vCPUs (AMD EPYC).", "LDA single points on r²SCAN's structures, in the DFT code (22 atoms): 195 s on 16 vCPUs (AMD EPYC 9755)."]}